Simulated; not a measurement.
{"film": "amorphous In–Ge oxide (In:Ge = 5:1)", "defect": "one H in an oxygen vacancy", "series": "Single H atoms in oxygen vacancies in amorphous In–Ge oxide (In:Ge = 5:1), from site to site", "method": "Plane-wave PAW DFT in our DFT code, at the one k-point (¼, ¼, ¼) and at the film's own fixed lattice. r²SCAN found the structures, with the middle of a smooth cutoff at 330 eV in the searches and then at 540 eV. HSE06, DD-PBE0 and HISS are single points at those structures, at 510 eV. DD-PBE0 has 1/ε∞ = 0.26 of exact exchange, by the film's calculated ε∞, and HISS is a double range-separated hybrid. An even number of electrons was relaxed without spin, and then tested for a lower magnetic state in r²SCAN, but in the hybrids only at saddles with a narrow gap. \"HSE06, relaxed\" is no single point, but has each structure converged again in HSE06. At each charge DFT relaxed starting structures about the site, and for a full shell that stayed there a learned potential proposed more. The lowest form at the site was taken, which needn't be the lowest in the cell. Where hops were searched, it then settled, step by step, into any lower minimum that it reaches with its electrons kept, either over less than 0.2 eV or, if that minimum is no hop away, by a way no higher than its lowest hop. Values are for the settled form unless they say otherwise. Only forms with the H on metal were searched, and a hydroxyl beside trapped electrons may lie lower, as one did by 1.1 eV in r²SCAN in a cell of amorphous SnO₂. Further electrons count as the defect's if a metal within 4.2 Å of the H has a good share of them, so their trap may be a new bond beside it. Some starts at −1 moved metals, an O or the H by 1 to 3 Å to make room for one, and how fast such a form arises is unknown. The learned potential followed up only the first round of those starts, and only where that gave a new or lower form. A hop moves an O or H by over 1.5 Å to another site, or changes what an H is bonded to. It keeps any trapped electrons at every minimum and saddle on its way, and in r²SCAN has a barrier back of at least 0.15 eV. Its barrier is r²SCAN's highest saddle over the start, with no zero-point energy or correction for images. Where it has several, those within 0.1 eV of that one were tested too, and some lower ones, as where its prefactor is large. Its rate adds the waiting time over any of them that lengthens the wait by a quarter or more in some method. An untested one may still be the slowest. A rate is along that one way, and counts no time in any minimum but the start. A hop's end may fall further. A single hop may be undone, so these aren't the activation energies of diffusion. Climbing-image nudged elastic bands (NEBs) ran towards the likeliest neighbouring minima. A saddle was sought at each hump, and any that converged was relaxed down both sides, until saddles, or NEBs with no hump, joined the two ends, or a few rounds had run. The lowest hops found are given, with each sort of end in turn. Rates are from harmonic transition-state theory with quantum modes and no thermal expansion, times Skodje and Truhlar's tunnelling factor for a parabolic barrier. A prefactor is one saddle's rate divided by exp(−barrier/kT), so it includes the zero-point energy, which the barrier leaves out. Every method's rate has r²SCAN's prefactor, in which any other mode within 15 cm⁻¹ of zero counts as 15. The modes are the whole cell's, at the lower cutoff. Structures and charges are r²SCAN's. A metal counts as bonded to O and to H within 2.65 and 2.45 Å for In and 2.35 and 2.1 Å for Ge. A bond to O is broken or made if it passes that by 0.15 Å on both sides. Coordinates are in Å from the O, the vacant site, the H or the middle of two H.", "film's_making": "The film is modelled by 6 cubic and periodic cells of 155 atoms, with no surface and no hydrogen of their own. They're fully oxidised (In at +3, Ge at +4), so no cation dopes them, and they have no carriers. A learned potential cooled each from a melt, at 30 K/ps from 1,900 to 700 K, at no pressure. Its cations began mixed at random, and cells so small can't show whether they would separate. 1 more of this film's cells was dropped for beginning to crystallise. r²SCAN relaxed the cells to zero pressure, though a cube keeps a shear stress, mostly of 1 to 2 GPa, and aged them: it put a vacancy (neutral, and +2) or a proton at each O, or a hydride beside each metal atom, relaxed, undid that and relaxed again, and kept forms that were over 0.04 eV lower with no O–O or metal–metal bond. A wider search can still find lower ones. A sputtered or ALD film isn't made so, and its structure may differ.", "known_errors": "A random sample of defects was repeated, across some tens of amorphous oxides of In or Sn with various other cations. At the same structures, 55 r²SCAN barriers differed in VASP by 0.04 eV (root mean square; 5% of their mean). Against the RPA at the same structures, 227 barriers differed by 14% of their mean in r²SCAN, 8% in HSE06, 7% in DD-PBE0 and 18% in HISS (root mean squares). On average r²SCAN's were 7% lower, and HISS's 7% higher. The following tests are of the same methods in amorphous In–Ga–Zn oxides, and not in this film. At 34 sites r²SCAN's search was repeated with twice the effort and another seed. Of their 50 lowest barriers, 37 stayed within 0.05 eV. The rest moved by a median of 24%, and three several-fold, mostly as the defect began in another form. At the full cutoff and with opposite finite differences, 12 hops' r²SCAN prefactors moved by 0.08 of a decade (root mean square; 20%), but the harmonic approximation itself wasn't tested. Converged again in cells eight times as large, in r²SCAN at the lower cutoff, 61 barriers moved by 0.10 eV (root mean square; 12% of their mean), and most where the defect rearranges the film widely. Nine more had saddles whose filled level lay over r²SCAN's conduction edge or within 0.3 eV of it, and at least four of those ionised. Even with their electrons kept at the defect, the nine fell by 25% on average (17% in HSE06 at those structures), and two by over 75%.", "lab_check": "Nothing that this method gives for defects in this film has been checked against measurements. Against six measured amorphous oxides with Sn or Mg, HSE06's gaps were on average 31% too narrow, and HISS's and DD-PBE0's 12 and 15% off (root mean squares). What follows is of the same method in oxides of In, Ga and Zn alone. We found no measured barrier or rate that is known to be this defect's, so these values are unchecked. Models of films' anneals and transistors' drift that were built on like calculations have missed their tests against measurements.", "cell": {"atoms": "In50 Ge10 O95", "side_Å": 12.7, "film's_density_g/cm³": 6.45}, "site": "cell 6, site 135 (In4), an O that was chosen at random, apart from its cell's others", "charges": [{"charge": "+1", "start": {"vacant_O_site_in_the_perfect_film": {"its_metals_(and_how_many_O_each_has)": "In at 2.19 Å (5 O), In at 2.27 Å (6 O), In at 2.29 Å (6 O), In at 2.42 Å (6 O)", "Bader_charge_e": -1.27, "electron's_potential_energy_over_the_mean_at_O_eV": -0.03}, "hydrogen_is": "H on metal", "hydrogen": [{"nearest_O_Å": 2.738, "its_metals": "In at 1.82 Å (5 O)", "Bader_charge_e": -0.44}]}, "search": "61 relaxations at neighbouring places, 38 NEBs and 39 saddles", "ionising": "It can give electrons to the conduction band, as it becomes a hydroxyl. In r²SCAN the lowest such way found has its top 1.60 eV over the start. That is only an upper bound, and has no rate, since the band lies well over its true edge at this k-point.", "hops": [{"hop": "from H on metal to a hydroxyl", "saddles_on_the_way": 2, "H_moves_Å": [2.54], "film's_change": {"furthest_move": "O by 0.68 Å", "move_over_0.5_Å": "6 O and 1 In", "bonds_broken": "8 In–O", "bonds_made": "8 In–O"}, "saddle": {"its_unstable_mode_moves_most": "H", "hydrogen": [{"nearest_O_Å": 1.431, "next_O_Å": 2.69, "between_those_O_Å": 2.93, "nearest_O's_metals": "Ge at 1.76 Å (4 O), In at 2.32 Å (5 O), In at 2.38 Å (5 O)", "its_metals": "In at 1.80 Å (3 O)", "Bader_charge_e": 0.08}], "atoms_within_3.5_Å_of_the_moving_H_xyz": "H 0.00 0.00 0.00; O 0.66 -0.42 1.20; In -1.39 1.03 -0.47; Ge 0.63 -2.15 0.85; O -0.97 1.99 1.53; O -0.95 -2.52 0.10; O 1.54 -2.38 -0.63; In -0.62 0.49 2.90; O 0.95 3.08 -0.83; O 2.68 0.79 -1.82; O 2.15 2.15 1.47; O -3.20 -0.80 1.16", "imaginary_wavenumber_cm⁻¹": 998}, "end": {"hydrogen_is": "a hydroxyl", "hydrogen": [{"nearest_O_Å": 0.976, "next_O_Å": 2.52, "between_those_O_Å": 2.82, "nearest_O's_metals": "Ge at 1.80 Å (4 O), In at 2.42 Å (6 O)", "Bader_charge_e": 0.57}], "trapped_electrons": {"of_the_highest_filled_level": "In with 3 O has 37% (and gains 0.99 e)"}}, "end_over_the_start_eV": {"r²SCAN": 0.47, "HSE06": 0.37, "DD-PBE0": 0.37, "HISS": 0.36, "HSE06, relaxed": 0.36}, "barrier_eV": {"r²SCAN": 1.2, "HSE06": 1.1, "DD-PBE0": 1.11, "HISS": 1.03, "HSE06, relaxed": 1.12}, "barrier's_range_across_methods": {"eV": 0.17, "percent_of_their_mean": 15}, "zero-point_change_eV": 0.03, "rates": {"100 °C": {"prefactor_THz": 0.35, "log10_of_the_rate_per_second": {"r²SCAN": -4.7, "HSE06": -3.4, "DD-PBE0": -3.4, "HISS": -2.4, "HSE06, relaxed": -3.5}, "range_in_decades": 2.3, "H's_rate_over_D's": 2.0}, "250 °C": {"prefactor_THz": 0.3, "log10_of_the_rate_per_second": {"r²SCAN": -0.1, "HSE06": 0.8, "DD-PBE0": 0.8, "HISS": 1.5, "HSE06, relaxed": 0.7}, "range_in_decades": 1.6, "H's_rate_over_D's": 1.6}, "400 °C": {"prefactor_THz": 0.28, "log10_of_the_rate_per_second": {"r²SCAN": 2.5, "HSE06": 3.2, "DD-PBE0": 3.2, "HISS": 3.7, "HSE06, relaxed": 3.1}, "range_in_decades": 1.3, "H's_rate_over_D's": 1.5}}}, {"hop": "H moves among the metals", "saddles_on_the_way": 5, "H_moves_Å": [3.5], "film's_change": {"furthest_move": "O by 1.14 Å", "move_over_0.5_Å": "13 O, 6 In and 1 Ge", "bonds_broken": "13 In–O and 1 Ge–O", "bonds_made": "13 In–O"}, "saddle": {"its_unstable_mode_moves_most": "H", "hydrogen": [{"nearest_O_Å": 2.466, "its_metals": "In at 1.87 Å (5 O), In at 2.41 Å (6 O)", "Bader_charge_e": -0.45}], "atoms_within_3.5_Å_of_the_moving_H_xyz": "H 0.00 0.00 0.00; In -0.35 -1.22 1.38; In 1.77 -1.24 -1.08; O 2.42 0.48 0.01; O -2.31 -0.90 0.49; In -1.61 -1.19 -1.61; O -1.86 0.86 -1.72; O 1.20 -2.36 0.68; O 0.73 0.61 -2.67; O 1.10 -0.19 2.68; In 1.58 2.47 0.10; O 0.23 -1.94 -2.36; In -3.01 1.16 -0.03; O 0.36 3.08 -1.48", "imaginary_wavenumber_cm⁻¹": 211}, "end": {"hydrogen_is": "H on metal", "hydrogen": [{"nearest_O_Å": 2.425, "its_metals": "In at 1.91 Å (5 O), In at 1.93 Å (6 O), In at 2.20 Å (5 O)", "Bader_charge_e": -0.47}]}, "end_over_the_start_eV": {"r²SCAN": 1.05, "HSE06": 0.77, "DD-PBE0": 0.75, "HISS": 0.44, "HSE06, relaxed": 0.78}, "barrier_eV": {"r²SCAN": 1.22, "HSE06": 0.93, "DD-PBE0": 0.91, "HISS": 0.6, "HSE06, relaxed": 0.94}, "barrier's_range_across_methods": {"eV": 0.62, "percent_of_their_mean": 68}, "zero-point_change_eV": 0.12, "other_saddles_that_slow_it": [{"over_r²SCAN's_highest_eV": {"r²SCAN": -0.07, "HSE06": -0.05, "DD-PBE0": -0.04, "HISS": -0.03}, "imaginary_wavenumber_cm⁻¹": 45, "zero-point_change_eV": 0.16, "prefactor_THz": {"100 °C": 4.4e-05, "250 °C": 9e-05, "400 °C": 0.00012}}], "rates": {"100 °C": {"prefactor_THz": 0.00042, "log10_of_the_rate_per_second": {"r²SCAN": -8.2, "HSE06": -4.5, "DD-PBE0": -4.2, "HISS": -0.2, "HSE06, relaxed": -4.6}, "range_in_decades": 8.1, "H's_rate_over_D's": 1.0}, "250 °C": {"prefactor_THz": 0.0007, "log10_of_the_rate_per_second": {"r²SCAN": -3.4, "HSE06": -0.7, "DD-PBE0": -0.5, "HISS": 2.4, "HSE06, relaxed": -0.8}, "range_in_decades": 5.7, "H's_rate_over_D's": 1.0}, "400 °C": {"prefactor_THz": 0.00088, "log10_of_the_rate_per_second": {"r²SCAN": -0.7, "HSE06": 1.3, "DD-PBE0": 1.5, "HISS": 3.7, "HSE06, relaxed": 1.2}, "range_in_decades": 4.5, "H's_rate_over_D's": 1.0}}, "notes": ["Its rates, and H's over D's (in r²SCAN), count the other saddle given too, while the barrier and the prefactor beside them are those of r²SCAN's highest alone. A height over it is from single points at both saddles, as the search left them, with spin tested only at a narrow gap. Relaxed HSE06 takes HSE06's."]}, {"hop": "from H on metal to a hydroxyl", "saddles_on_the_way": 2, "H_moves_Å": [2.48], "film's_change": {"furthest_move": "O by 0.91 Å", "move_over_0.5_Å": "9 O and 2 In", "bonds_broken": "14 In–O", "bonds_made": "13 In–O"}, "saddle": {"its_unstable_mode_moves_most": "H", "hydrogen": [{"nearest_O_Å": 1.502, "its_metals": "In at 1.93 Å (3 O)", "Bader_charge_e": 0.04}], "atoms_within_3.5_Å_of_the_moving_H_xyz": "H 0.00 0.00 0.00; O 1.44 0.15 -0.40; In -1.71 0.53 0.72; O 0.04 -0.84 2.50; In 1.12 0.22 -2.54; O 0.47 2.76 0.36; O -1.89 2.03 -0.88; In 2.32 1.80 0.66; O 1.00 -1.91 -2.16; O 0.89 -2.86 0.64; In 2.51 -1.81 -0.27; Ge -0.46 3.00 -1.09; Ge -0.04 -2.53 2.09; O -1.50 1.50 2.70; O 0.58 2.45 -2.36; In -0.41 -3.33 -0.94", "imaginary_wavenumber_cm⁻¹": 1119}, "end": {"hydrogen_is": "a hydroxyl", "hydrogen": [{"nearest_O_Å": 0.978, "next_O_Å": 2.52, "between_those_O_Å": 2.8, "nearest_O's_metals": "In at 2.27 Å (6 O), In at 2.29 Å (6 O), In at 2.30 Å (5 O)", "Bader_charge_e": 0.56}], "trapped_electrons": {"of_the_highest_filled_level": "In with 3 O has 33% (and gains 0.89 e)"}}, "end_over_the_start_eV": {"r²SCAN": 0.27, "HSE06": 0.1, "DD-PBE0": 0.12, "HISS": 0.05, "HSE06, relaxed": 0.11}, "barrier_eV": {"r²SCAN": 1.25, "HSE06": 1.16, "DD-PBE0": 1.17, "HISS": 1.12, "HSE06, relaxed": 1.18}, "barrier's_range_across_methods": {"eV": 0.14, "percent_of_their_mean": 12}, "zero-point_change_eV": 0.01, "rates": {"100 °C": {"prefactor_THz": 2.5, "log10_of_the_rate_per_second": {"r²SCAN": -4.5, "HSE06": -3.3, "DD-PBE0": -3.4, "HISS": -2.7, "HSE06, relaxed": -3.5}, "range_in_decades": 1.8, "H's_rate_over_D's": 2.7}, "250 °C": {"prefactor_THz": 1.6, "log10_of_the_rate_per_second": {"r²SCAN": 0.1, "HSE06": 1.0, "DD-PBE0": 1.0, "HISS": 1.5, "HSE06, relaxed": 0.9}, "range_in_decades": 1.3, "H's_rate_over_D's": 1.9}, "400 °C": {"prefactor_THz": 1.4, "log10_of_the_rate_per_second": {"r²SCAN": 2.8, "HSE06": 3.4, "DD-PBE0": 3.4, "HISS": 3.8, "HSE06, relaxed": 3.3}, "range_in_decades": 1.0, "H's_rate_over_D's": 1.6}}}]}], "note_on_the_runs": "A run of rough relaxations has up to four, with the time of all and the steps of the longest.", "run_times": ["rough r²SCAN relaxations of a search, in our DFT code, 26 runs (155 atoms): 577 to 1,765 s each on 4 vCPUs (AMD EPYC, AMD EPYC 9755, Intel Xeon).", "rough r²SCAN bands, with their saddles and descents, in our DFT code, 38 runs (155 atoms): 189 to 8,096 s each on 4 vCPUs (AMD EPYC, AMD EPYC 9755, Intel Xeon).", "r²SCAN saddle search and single point, in our DFT code, 4 runs (155 atoms): 246 to 547 s each on 8 vCPUs (AMD EPYC, AMD EPYC 9755, Intel Xeon).", "single points in HSE06, DD-PBE0, HISS, with the search for lower states, in our DFT code, 6 runs (155 atoms): 36 to 44 s each on one H100.", "HSE06 saddle search and single point, in our DFT code, 3 runs (155 atoms): 26 to 32 s each on one H100.", "r²SCAN relaxation and single point, in our DFT code, 3 runs (155 atoms): 211 to 238 s each on 8 vCPUs (AMD EPYC 9755).", "HSE06 relaxation and single point, in our DFT code, 3 runs (155 atoms): 22 to 28 s each on one H100.", "the whole cell's rough r²SCAN force constants, by finite differences, in our DFT code, 5 runs (155 atoms): 146 to 162 s each on one H100.", "single points in r²SCAN, HSE06, DD-PBE0, HISS, with the search for lower states, in our DFT code, 2 runs (155 atoms): 42 s each on one H100."]}